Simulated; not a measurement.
{"film": "amorphous In–Zn oxide (In:Zn = 1:3)", "defect": "an oxygen vacancy", "series": "Oxygen vacancies in amorphous In–Zn oxide (In:Zn = 1:3), from site to site", "method": "Plane-wave PAW DFT in our DFT code, at the one k-point (¼, ¼, ¼) and at the film's own fixed lattice. r²SCAN found the structures, with the middle of a smooth cutoff at 330 eV in the searches and then at 540 eV. HSE06, DD-PBE0 and HISS are single points at those structures, at 510 eV. DD-PBE0 has 1/ε∞ = 0.252 of exact exchange, by the film's calculated ε∞, and HISS is a double range-separated hybrid. An even number of electrons was relaxed without spin, and then tested for a lower magnetic state in r²SCAN, but in the hybrids only at saddles with a narrow gap. \"HSE06, relaxed\" is no single point, but has each structure converged again in HSE06. At each charge DFT relaxed starting structures about the site, and for a full shell that stayed there a learned potential proposed more. The lowest form at the site was taken, which needn't be the lowest in the cell. Where hops were searched, it then settled, step by step, into any lower minimum that it reaches with its electrons kept, either over less than 0.2 eV or, if that minimum is no hop away, by a way no higher than its lowest hop. Values are for the settled form unless they say otherwise. A vacancy lies at that O site of the perfect film which is left over when all O are matched to those by the least movement, so it can move while trapped electrons stay on some of the same metals. An ionised one often settles at another site, and its main level then includes that move. Annealing, which wasn't done, would let an ionised one find lower sites and the glass close up further about it, and so raise its levels. A hop moves an O or H by over 1.5 Å to another site, or changes what an H is bonded to. It keeps any trapped electrons at every minimum and saddle on its way, and in r²SCAN has a barrier back of at least 0.15 eV. Its barrier is r²SCAN's highest saddle over the start, with no zero-point energy or correction for images. Where it has several, those within 0.1 eV of that one were tested too, and some lower ones, as where its prefactor is large. Its rate adds the waiting time over any of them that lengthens the wait by a quarter or more in some method. An untested one may still be the slowest. A rate is along that one way, and counts no time in any minimum but the start. A hop's end may fall further. A single hop may be undone, so these aren't the activation energies of diffusion. Climbing-image nudged elastic bands (NEBs) ran towards the likeliest neighbouring minima. A saddle was sought at each hump, and any that converged was relaxed down both sides, until saddles, or NEBs with no hump, joined the two ends, or a few rounds had run. The lowest hops found are given, with each sort of end in turn. Rates are from harmonic transition-state theory with quantum modes and no thermal expansion, times Skodje and Truhlar's tunnelling factor for a parabolic barrier. A prefactor is one saddle's rate divided by exp(−barrier/kT), so it includes the zero-point energy, which the barrier leaves out. Every method's rate has r²SCAN's prefactor, in which any other mode within 15 cm⁻¹ of zero counts as 15. The modes are the whole cell's, at the lower cutoff. Structures and charges are r²SCAN's. In, Ga and Zn count as bonded to O within 2.65, 2.35 and 2.5 Å, and to H within 2.45, 2.2 and 2.25. A bond to O is broken or made if it passes that by 0.15 Å on both sides. Coordinates are in Å from the O, the vacant site, the H or the middle of two H.", "film's_making": "The film is modelled by 7 cubic, periodic and stoichiometric cells of 153 atoms, with no surface and no hydrogen of their own. A learned potential cooled each from a melt, at 30 K/ps from 1,900 to 700 K, at no pressure. Most compositions were cooled more slowly, but those like this one then tend to crystallise. 3 more of this film's cells were dropped for beginning to crystallise. r²SCAN relaxed the cells to zero pressure, though a cube keeps a shear stress of about 1 GPa, and aged them: it put a vacancy (neutral, and +2) or a proton at each O, or a hydride beside each metal atom, relaxed, undid that and relaxed again, and kept any form that was over 0.04 eV lower with no O–O or metal–metal bond. A wider search can still find lower ones. A sputtered or ALD film isn't made so, and its structure may differ.", "known_errors": "At 34 sites r²SCAN's search was repeated with twice the effort and another seed. Of their 50 lowest barriers, 37 stayed within 0.05 eV. The rest moved by a median of 24%, and three several-fold, mostly as the defect began in another form. At the full cutoff and with opposite finite differences, 12 hops' r²SCAN prefactors moved by 0.08 of a decade (root mean square; 20%), but the harmonic approximation itself wasn't tested. Converged again in cells eight times as large, in r²SCAN at the lower cutoff, 61 barriers moved by 0.10 eV (root mean square; 12% of their mean), and most where the defect rearranges the film widely. Nine more had saddles whose filled level lay over r²SCAN's conduction edge or within 0.3 eV of it, and at least four of those ionised. Even with their electrons kept at the defect, the nine fell by 25% on average (17% in HSE06 at those structures), and two by over 75%. At the same structures, 31 r²SCAN barriers differed in VASP by 0.05 eV (root mean square; 6%). Against the RPA at the same structures, 36 barriers of defects with H were on average 12% lower in r²SCAN, and 7 to 8% in HSE06 and DD-PBE0, while HISS's scattered by 12%. For 24 of bare vacancies, the root mean square difference was 5% in HSE06 and DD-PBE0, 10% in r²SCAN and 14% in HISS. ", "lab_check": "We found no measured barrier or rate that is known to be this defect's, so these values are unchecked. Models of films' anneals and transistors' drift that were built on like calculations have missed their tests against measurements.", "cell": {"atoms": "In18 Zn54 O81", "side_Å": 12.4, "film's_density_g/cm³": 6.03}, "site": "cell 5, site 72 (Zn4), an O that was chosen at random, apart from its cell's others", "charges": [{"charge": "+2", "start": {"vacant_O_site_in_the_perfect_film": {"its_metals_(and_how_many_O_each_has)": "Zn at 1.96 Å (4 O), Zn at 1.96 Å (4 O), Zn at 2.00 Å (4 O), Zn at 2.05 Å (4 O)", "Bader_charge_e": -1.28, "electron's_potential_energy_over_the_mean_at_O_eV": -0.13}}, "search": "13 relaxations at neighbouring places, 25 NEBs and 30 saddles", "hops": [{"hop": "the vacancy moves", "saddles_on_the_way": 2, "film's_change": {"furthest_move": "O by 3.39 Å", "move_over_0.5_Å": "3 O and 3 Zn", "bonds_broken": "1 In–O and 4 Zn–O", "bonds_made": "4 Zn–O"}, "saddle": {"its_unstable_mode_moves_most": "O", "moving_O's_metals": "Zn at 1.82 Å (3 O), Zn at 2.04 Å (4 O), In at 2.56 Å (6 O)", "atoms_within_3.5_Å_of_the_moving_O_xyz": "O 0.00 0.00 0.00; Zn -0.30 0.01 1.80; Zn -0.33 -1.97 -0.38; In -0.51 1.92 -1.61; O -0.48 -1.31 -2.27; Zn 2.62 1.03 -0.38; Zn 1.32 -0.42 -2.49; Zn -2.25 -0.53 -1.84; O 1.58 1.53 -1.99; O 2.82 -0.96 -1.26; O -0.37 3.40 -0.19; O -0.74 1.46 3.02; O -2.59 1.42 -1.78; O -0.62 -1.45 3.10", "imaginary_wavenumber_cm⁻¹": 54}, "end": {"metals_about_the_emptied_site": "InZn3"}, "end_over_the_start_eV": {"r²SCAN": -1.16, "HSE06": -1.3, "DD-PBE0": -1.3, "HISS": -1.5, "HSE06, relaxed": -1.31}, "barrier_eV": {"r²SCAN": 0.3, "HSE06": 0.27, "DD-PBE0": 0.27, "HISS": 0.28, "HSE06, relaxed": 0.27}, "barrier's_range_across_methods": {"eV": 0.03, "percent_of_their_mean": 10}, "zero-point_change_eV": -0.01, "other_saddles_that_slow_it": [{"over_r²SCAN's_highest_eV": {"r²SCAN": -0.03, "HSE06": -0.03, "DD-PBE0": -0.03, "HISS": -0.04}, "imaginary_wavenumber_cm⁻¹": 56, "zero-point_change_eV": -0.01, "prefactor_THz": {"100 °C": 5.8, "250 °C": 5.9, "400 °C": 5.9}}], "rates": {"100 °C": {"prefactor_THz": 12.0, "log10_of_the_rate_per_second": {"r²SCAN": 8.8, "HSE06": 9.1, "DD-PBE0": 9.1, "HISS": 9.1, "HSE06, relaxed": 9.1}, "range_in_decades": 0.4}, "250 °C": {"prefactor_THz": 12.0, "log10_of_the_rate_per_second": {"r²SCAN": 9.9, "HSE06": 10.2, "DD-PBE0": 10.1, "HISS": 10.1, "HSE06, relaxed": 10.1}, "range_in_decades": 0.3}, "400 °C": {"prefactor_THz": 12.0, "log10_of_the_rate_per_second": {"r²SCAN": 10.5, "HSE06": 10.7, "DD-PBE0": 10.7, "HISS": 10.7, "HSE06, relaxed": 10.7}, "range_in_decades": 0.2}}, "notes": ["Its rates count the other saddle given too, while the barrier and the prefactor beside them are those of r²SCAN's highest alone. A height over it is from single points at both saddles, as the search left them, with spin tested only at a narrow gap. Relaxed HSE06 takes HSE06's."]}, {"hop": "the vacancy moves", "saddles_on_the_way": 1, "film's_change": {"furthest_move": "O by 2.14 Å", "move_over_0.5_Å": "2 O and 3 Zn", "bonds_broken": "2 In–O and 2 Zn–O", "bonds_made": "4 Zn–O"}, "saddle": {"its_unstable_mode_moves_most": "Zn", "moving_O's_metals": "Zn at 1.89 Å (4 O), Zn at 1.99 Å (4 O), Zn at 2.06 Å (4 O)", "atoms_within_3.5_Å_of_the_moving_O_xyz": "O 0.00 0.00 0.00; Zn -0.91 1.53 -0.63; Zn 0.58 -0.02 1.90; Zn -0.96 -1.81 0.18; Zn 1.66 -0.49 -1.92; O -1.99 -1.52 -1.47; O 2.49 0.03 1.87; O -0.25 -1.52 2.81; O 0.61 -1.94 -2.59; O -1.04 3.05 0.74; Zn -0.99 -0.93 -3.08; Zn 3.26 0.85 0.30; O 0.20 -3.37 0.25; O 3.26 -0.73 -0.91; O -3.21 1.27 0.14; O 0.75 1.88 2.83", "imaginary_wavenumber_cm⁻¹": 82}, "end": {"metals_about_the_emptied_site": "InZn3"}, "end_over_the_start_eV": {"r²SCAN": 0.32, "HSE06": 0.31, "DD-PBE0": 0.32, "HISS": 0.38, "HSE06, relaxed": 0.3}, "barrier_eV": {"r²SCAN": 0.51, "HSE06": 0.49, "DD-PBE0": 0.5, "HISS": 0.55, "HSE06, relaxed": 0.49}, "barrier's_range_across_methods": {"eV": 0.05, "percent_of_their_mean": 11}, "zero-point_change_eV": -0.02, "rates": {"100 °C": {"prefactor_THz": 9.8, "log10_of_the_rate_per_second": {"r²SCAN": 6.0, "HSE06": 6.3, "DD-PBE0": 6.2, "HISS": 5.6, "HSE06, relaxed": 6.4}, "range_in_decades": 0.7}, "250 °C": {"prefactor_THz": 9.5, "log10_of_the_rate_per_second": {"r²SCAN": 8.0, "HSE06": 8.2, "DD-PBE0": 8.1, "HISS": 7.7, "HSE06, relaxed": 8.2}, "range_in_decades": 0.5}, "400 °C": {"prefactor_THz": 9.3, "log10_of_the_rate_per_second": {"r²SCAN": 9.1, "HSE06": 9.3, "DD-PBE0": 9.2, "HISS": 8.9, "HSE06, relaxed": 9.3}, "range_in_decades": 0.4}}}, {"hop": "the vacancy moves", "saddles_on_the_way": 1, "film's_change": {"furthest_move": "O by 3.08 Å", "move_over_0.5_Å": "8 O, 6 Zn and 1 In", "bonds_broken": "4 In–O and 4 Zn–O", "bonds_made": "2 In–O and 4 Zn–O"}, "saddle": {"its_unstable_mode_moves_most": "O", "moving_O's_metals": "Zn at 1.88 Å (4 O), In at 2.13 Å (5 O)", "atoms_within_3.5_Å_of_the_moving_O_xyz": "O 0.00 0.00 0.00; Zn 0.60 -0.77 -1.61; In -1.30 1.67 0.19; In 1.54 1.12 1.91; O -0.44 1.80 2.12; Zn -2.39 -1.61 0.37; O 1.69 -0.89 2.38; O 2.48 -0.07 -1.81; Zn 1.42 -2.52 1.21; O -2.70 -0.18 1.72; O -0.54 -0.16 -3.17; O -2.53 1.77 -1.44; Zn -1.37 0.40 3.10; Zn 2.55 1.86 -1.31", "imaginary_wavenumber_cm⁻¹": 137}, "end": {"metals_about_the_emptied_site": "In2Zn2"}, "end_over_the_start_eV": {"r²SCAN": -1.23, "HSE06": -1.29, "DD-PBE0": -1.28, "HISS": -1.26, "HSE06, relaxed": -1.31}, "barrier_eV": {"r²SCAN": 0.63, "HSE06": 0.64, "DD-PBE0": 0.65, "HISS": 0.74, "HSE06, relaxed": 0.65}, "barrier's_range_across_methods": {"eV": 0.12, "percent_of_their_mean": 18}, "zero-point_change_eV": -0.04, "rates": {"100 °C": {"prefactor_THz": 79.0, "log10_of_the_rate_per_second": {"r²SCAN": 5.4, "HSE06": 5.2, "DD-PBE0": 5.1, "HISS": 3.9, "HSE06, relaxed": 5.2}, "range_in_decades": 1.6}, "250 °C": {"prefactor_THz": 73.0, "log10_of_the_rate_per_second": {"r²SCAN": 7.8, "HSE06": 7.7, "DD-PBE0": 7.6, "HISS": 6.7, "HSE06, relaxed": 7.6}, "range_in_decades": 1.1}, "400 °C": {"prefactor_THz": 71.0, "log10_of_the_rate_per_second": {"r²SCAN": 9.2, "HSE06": 9.0, "DD-PBE0": 9.0, "HISS": 8.3, "HSE06, relaxed": 9.0}, "range_in_decades": 0.9}}}]}, {"charge": "0", "start": {"vacant_O_site_in_the_perfect_film": {"its_metals_(and_how_many_O_each_has)": "Zn at 1.96 Å (4 O), Zn at 1.96 Å (4 O), Zn at 2.00 Å (4 O), Zn at 2.05 Å (4 O)", "Bader_charge_e": -1.28, "electron's_potential_energy_over_the_mean_at_O_eV": -0.13}, "trapped_electrons": {"of_the_highest_filled_level": "Zn with 3 O has 14% (and gains 0.40 e), Zn with 3 O has 13% (and gains 0.44 e), Zn with 3 O has 11% (and gains 0.33 e)", "closest_of_those_metals": "Zn–Zn at 2.48 Å, against 2.94 in the perfect film"}}, "search": "14 relaxations at neighbouring places, 14 NEBs and 15 saddles", "ionising": "It can give electrons to the conduction band. In r²SCAN the lowest such way found has its top 0.31 eV over the start. That is only an upper bound, and has no rate, since the band lies well over its true edge at this k-point.", "hops": "None with a converged saddle and its electrons trapped all the way was found within about 3.5 eV, which doesn't show that there is none."}], "note_on_the_runs": "A run of rough relaxations has up to four, with the time of all and the steps of the longest.", "run_times": ["rough r²SCAN relaxations of a search, in our DFT code, 8 runs (152 atoms): 98 to 448 s each on 8 vCPUs (AMD EPYC).", "rough r²SCAN bands, with their saddles and descents, in our DFT code, 39 runs (152 atoms): 116 to 1,464 s each on 8 vCPUs (AMD EPYC, Intel Xeon).", "r²SCAN saddle search and single point, in our DFT code, 4 runs (152 atoms): 157 to 363 s each on 8 vCPUs (AMD EPYC).", "single points in HSE06, DD-PBE0, HISS, with the search for lower states, in our DFT code, 6 runs (152 atoms): 33 to 35 s each on one H200.", "HSE06 saddle search and single point, in our DFT code, 3 runs (152 atoms): 20 to 22 s each on one H200.", "r²SCAN relaxation and single point, in our DFT code, 3 runs (152 atoms): 214 to 275 s each on 8 vCPUs (AMD EPYC).", "HSE06 relaxation and single point, in our DFT code, 3 runs (152 atoms): 18 to 24 s each on one H200.", "the whole cell's rough r²SCAN force constants, by finite differences, in our DFT code, 4 runs (152 atoms): 121 to 164 s each on one H200.", "the whole cell's rough r²SCAN force constants, by finite differences, in our DFT code (152 atoms): 148 s on one H100.", "single points in r²SCAN, HSE06, DD-PBE0, HISS, with the search for lower states, in our DFT code, 2 runs (152 atoms): 39 to 43 s each on one H100."]}